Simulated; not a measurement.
{"series": "Paramagnetic pairs with Sc on a site of Mg in rock-salt MgO, at the charge +1", "what_changes": "its partner (a small v is a vacancy)", "about": "These values are gathered from the members' own records, and the series may have further members that aren't given here. A pair of members is compared in the methods that have both. The methods disagree on it if two put it in opposite orders, each by more than any stated margin, and it's otherwise too close to tell if one is within that margin. Signs are counted likewise. A percentage is null where the mean size is within the margin. Agreement between methods doesn't show that they're right.", "quantities": [{"quantity": "the principal hyperfine coupling of ²⁵Mg, for the shell and along the axis where it's largest in HSE06, in MHz", "methods_and_checks": ["These are calculated by DFT in VASP, in HSE06, a dielectric-dependent PBE0, r²SCAN and PBEsol, all at HSE06's static structure, with no spin–orbit coupling. Even in the hybrids, a small isotropic part can be off by tens of per cent or more for that reason, as each record's tests on radicals show. Each cell has one k-point. For the same spin density a coupling goes as 1/S. Against measured couplings, HSE06's median error in size was 7% for nuclei other than transition-metal guests' own, which passed our check, and 39% for those, which missed it: d³ and d⁵ ions were too small, and the d⁷ and d⁸ ions of Co, Ni and Cu too large."], "members": [{"member": "Al_Mg, S = 1/2", "HSE06": -4.5, "DD-PBE0": -2.88, "r²SCAN": -6.65, "PBEsol": -10.4}, {"member": "B_Mg, S = 1/2", "HSE06": -3.94, "DD-PBE0": -3.4, "r²SCAN": -4.03, "PBEsol": -6.6}, {"member": "F_O, S = 1/2", "HSE06": 0.8, "DD-PBE0": 0.88, "r²SCAN": 0.62, "PBEsol": -2.88}, {"member": "Ga_Mg, S = 1/2", "note": "never the lowest charge", "HSE06": -7.66, "DD-PBE0": -7.22, "r²SCAN": -7.87, "PBEsol": -9.05}, {"member": "H_i, S = 1/2", "note": "never the lowest charge", "HSE06": 3.04, "DD-PBE0": 3.28, "r²SCAN": 2.55, "PBEsol": 1.71}, {"member": "Li_Mg, S = 1/2", "HSE06": 6.98, "DD-PBE0": 7.22, "r²SCAN": 4.05, "PBEsol": 2.65}, {"member": "N_O, S = 1/2", "HSE06": 3.12, "DD-PBE0": 3.19, "r²SCAN": 3.02, "PBEsol": 2.93}, {"member": "v_Mg, S = 1", "HSE06": 3.22, "DD-PBE0": 3.12, "r²SCAN": 2.51, "PBEsol": 1.69}], "agreement": {"margin": 1.0, "all methods": {"on_each_member's_sign": {"agree": 7, "disagree": 0, "too_close_to_tell": 1}, "on_each_pair's_order": {"agree": 20, "disagree": 1, "too_close_to_tell": 7}}, "DD-PBE0 against HSE06": {"on_each_member's_sign": {"agree": 7, "disagree": 0, "too_close_to_tell": 1}, "on_each_pair's_order": {"agree": 24, "disagree": 0, "too_close_to_tell": 4}, "mean_difference": 0.391, "mean_absolute_difference_as_percent_of_the_mean_size": 10.0, "mean_absolute_difference_in_changes_between_members_as_percent_of_their_mean_size": 9.4}, "r²SCAN against HSE06": {"on_each_member's_sign": {"agree": 7, "disagree": 0, "too_close_to_tell": 1}, "on_each_pair's_order": {"agree": 24, "disagree": 0, "too_close_to_tell": 4}, "mean_difference": -0.858, "mean_absolute_difference_as_percent_of_the_mean_size": 20.6, "mean_absolute_difference_in_changes_between_members_as_percent_of_their_mean_size": 19.5}, "PBEsol against HSE06": {"on_each_member's_sign": {"agree": 7, "disagree": 0, "too_close_to_tell": 1}, "on_each_pair's_order": {"agree": 20, "disagree": 1, "too_close_to_tell": 7}, "mean_difference": -2.63, "mean_absolute_difference_as_percent_of_the_mean_size": 63.2, "mean_absolute_difference_in_changes_between_members_as_percent_of_their_mean_size": 38.3}}}, {"quantity": "the principal hyperfine coupling of ¹⁷O, for the shell and along the axis where it's largest in HSE06, in MHz", "methods_and_checks": ["These are calculated by DFT in VASP, in HSE06, a dielectric-dependent PBE0, r²SCAN and PBEsol, all at HSE06's static structure, with no spin–orbit coupling. Even in the hybrids, a small isotropic part can be off by tens of per cent or more for that reason, as each record's tests on radicals show. Each cell has one k-point. For the same spin density a coupling goes as 1/S. Against measured couplings, HSE06's median error in size was 7% for nuclei other than transition-metal guests' own, which passed our check, and 39% for those, which missed it: d³ and d⁵ ions were too small, and the d⁷ and d⁸ ions of Co, Ni and Cu too large."], "members": [{"member": "Al_Mg, S = 1/2", "HSE06": -19.1, "DD-PBE0": -16.0, "r²SCAN": -29.1, "PBEsol": -32.6}, {"member": "B_Mg, S = 1/2", "HSE06": -79.2, "DD-PBE0": -77.6, "r²SCAN": -85.5, "PBEsol": -86.0}, {"member": "F_O, S = 1/2", "HSE06": -9.23, "DD-PBE0": -9.46, "r²SCAN": -14.4, "PBEsol": -20.0}, {"member": "Ga_Mg, S = 1/2", "note": "never the lowest charge", "HSE06": -152.0, "DD-PBE0": -158.0, "r²SCAN": -153.0, "PBEsol": -131.0}, {"member": "H_i, S = 1/2", "note": "never the lowest charge", "HSE06": -163.0, "DD-PBE0": -170.0, "r²SCAN": -167.0, "PBEsol": -140.0}, {"member": "Li_Mg, S = 1/2", "HSE06": -237.0, "DD-PBE0": -275.0, "r²SCAN": -177.0, "PBEsol": -108.0}, {"member": "N_O, S = 1/2", "HSE06": -29.0, "DD-PBE0": -28.5, "r²SCAN": -33.8, "PBEsol": -30.5}, {"member": "Sc_Mg, S = 1/2", "HSE06": 9.36, "DD-PBE0": 9.6, "r²SCAN": 4.02, "PBEsol": 7.82}, {"member": "Ti_Mg, S = 1", "note": "the PAW file's error in its metal's a is large", "HSE06": 5.67, "DD-PBE0": 5.42, "r²SCAN": 2.75, "PBEsol": 6.15}, {"member": "v_Mg, S = 1", "HSE06": -135.0, "DD-PBE0": -148.0, "r²SCAN": -127.0, "PBEsol": -76.5}], "agreement": {"margin": 1.0, "all methods": {"on_each_member's_sign": {"agree": 10, "disagree": 0}, "on_each_pair's_order": {"agree": 41, "disagree": 4}}, "DD-PBE0 against HSE06": {"on_each_member's_sign": {"agree": 10, "disagree": 0}, "on_each_pair's_order": {"agree": 45, "disagree": 0}, "mean_difference": -5.9, "mean_absolute_difference_as_percent_of_the_mean_size": 8.3, "mean_absolute_difference_in_changes_between_members_as_percent_of_their_mean_size": 11.7}, "r²SCAN against HSE06": {"on_each_member's_sign": {"agree": 10, "disagree": 0}, "on_each_pair's_order": {"agree": 45, "disagree": 0}, "mean_difference": 2.85, "mean_absolute_difference_as_percent_of_the_mean_size": 12.8, "mean_absolute_difference_in_changes_between_members_as_percent_of_their_mean_size": 16.8}, "PBEsol against HSE06": {"on_each_member's_sign": {"agree": 10, "disagree": 0}, "on_each_pair's_order": {"agree": 41, "disagree": 4}, "mean_difference": 19.8, "mean_absolute_difference_as_percent_of_the_mean_size": 31.7, "mean_absolute_difference_in_changes_between_members_as_percent_of_their_mean_size": 44.0}}}]}